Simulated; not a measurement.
{"series": "Adsorption of chlorinating gases on Si(100)-(2×1), with one OH and one H on each dimer, and every OH on the same side of the row", "what_changes": "the gas", "about": "These values are gathered from the members' own records, and the series may have further members that aren't given here. A pair of members is compared in the methods that have both. The methods disagree on it if two put it in opposite orders, each by more than any stated margin, and it's otherwise too close to tell if one is within that margin. Signs are counted likewise. A percentage is null where the mean size is within the margin. Agreement between methods doesn't show that they're right.", "quantities": [{"quantity": "adsorption energy, in eV", "methods_and_checks": ["Plane-wave PAW DFT, with one adsorbate in a periodic slab's cell. A learned potential proposed the poses, r²SCAN+rVV10 relaxed the best, and the other functionals took its lowest structure, which they relaxed again on metals and left as it was elsewhere, so another form may be lower in them. Each value is for the lowest structure found in which the adsorbate stays whole, counted from the clean slab and the free adsorbate, and is negative for binding. A member that reacted in every start, or in effect in its lowest structure, is missing. Reactions weren't searched for and no barrier was calculated, so a member with no remark on a lower product may be only metastable too. Members can also differ in their cell, as each one's coverage shows, and unlike surfaces in their slab's thickness and in how fully they're ended."], "members": [{"member": "HCl", "note": "0.8 per nm²; hydrogen-bonded; counted from a metastable form of the clean slab; its class is unchecked against measurements", "r²SCAN+rVV10": -0.53, "rev-vdW-DF2": -0.52, "RPBE-D3": -0.44, "HSE06-D3": -0.54, "ωB97M-V": -0.46}, {"member": "Cl2", "note": "0.8 per nm²; hydrogen-bonded; counted from a metastable form of the clean slab; the search also met a lower product of a reaction, at -3.82 eV in r²SCAN+rVV10; its class is unchecked against measurements", "r²SCAN+rVV10": -0.39, "rev-vdW-DF2": -0.39, "RPBE-D3": -0.33, "HSE06-D3": -0.35, "ωB97M-V": -0.3}, {"member": "BCl3", "note": "0.8 per nm²; B bonded to the surface's O at 1.52 Å, hydrogen-bonded; counted from a metastable form of the clean slab; the search also met a lower product of a reaction, at -1.30 eV in r²SCAN+rVV10; its class is unchecked against measurements", "r²SCAN+rVV10": -1.06, "rev-vdW-DF2": -1.0, "RPBE-D3": -0.78, "HSE06-D3": -1.14, "ωB97M-V": -1.2}, {"member": "SOCl2", "note": "0.8 per nm²; hydrogen-bonded; counted from a metastable form of the clean slab; the search also met a lower product of a reaction, at -2.73 eV in r²SCAN+rVV10; its class is unchecked against measurements", "r²SCAN+rVV10": -0.53, "rev-vdW-DF2": -0.49, "RPBE-D3": -0.42, "HSE06-D3": -0.59, "ωB97M-V": -0.58}], "agreement": {"margin": 0.05, "all methods": {"on_each_member's_sign": {"agree": 4, "disagree": 0}, "on_each_pair's_order": {"agree": 5, "disagree": 0, "too_close_to_tell": 1}}, "rev-vdW-DF2 against r²SCAN+rVV10": {"on_each_member's_sign": {"agree": 4, "disagree": 0}, "on_each_pair's_order": {"agree": 5, "disagree": 0, "too_close_to_tell": 1}, "mean_difference": 0.0275, "mean_absolute_difference_as_percent_of_the_mean_size": 4.4, "mean_absolute_difference_in_changes_between_members_as_percent_of_their_mean_size": 10.4}, "RPBE-D3 against r²SCAN+rVV10": {"on_each_member's_sign": {"agree": 4, "disagree": 0}, "on_each_pair's_order": {"agree": 5, "disagree": 0, "too_close_to_tell": 1}, "mean_difference": 0.135, "mean_absolute_difference_as_percent_of_the_mean_size": 21.5, "mean_absolute_difference_in_changes_between_members_as_percent_of_their_mean_size": 33.8}, "HSE06-D3 against r²SCAN+rVV10": {"on_each_member's_sign": {"agree": 4, "disagree": 0}, "on_each_pair's_order": {"agree": 5, "disagree": 0, "too_close_to_tell": 1}, "mean_difference": -0.0275, "mean_absolute_difference_as_percent_of_the_mean_size": 7.6, "mean_absolute_difference_in_changes_between_members_as_percent_of_their_mean_size": 20.4}, "ωB97M-V against r²SCAN+rVV10": {"on_each_member's_sign": {"agree": 4, "disagree": 0}, "on_each_pair's_order": {"agree": 5, "disagree": 0, "too_close_to_tell": 1}, "mean_difference": -0.0075, "mean_absolute_difference_as_percent_of_the_mean_size": 13.9, "mean_absolute_difference_in_changes_between_members_as_percent_of_their_mean_size": 40.3}}}]}